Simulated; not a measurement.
{"formula": "Sc6SiTe2", "space_group": "Pnma", "property": "orbital make-up of the electronic states", "method": {"name": "r²SCAN, with Löwdin's projections of the states", "program": "our DFT code", "known_error": "In our tests on 61 crystals, our DFT code and VASP agreed within 0.05 eV on a centre and 1 point on a share nine times in ten, but another choice of orbitals often changes a share by 10 to 60% of itself, and typically moves a centre by 0.1 eV, or by 0.3 for an early metal's d and 0.7 for a metal's p."}, "notes": ["Our DFT code projects the states on free atoms' orbitals, made orthogonal by Löwdin's method, and our own script averages over energy, so counts and shares are approximate.", "A shell's centre is the mean energy of the middle 80% of its filled states, over all its element's atoms, and its marks are the means around their 10% and 90% points. Its count includes its share of the bonds, so a formally empty shell has one too.", "Energies are from the Fermi level, and states are counted down to −17 eV. A shell may have gaps between its marks, so its centre is a mean and needn't be a level. Weight in a distant band can pull a mark far out, and the centre too.", "Densities of states are of both spins, and are converged to about 5%, except beside narrow peaks and in dips. Those at the Fermi level are averaged over about 0.1 eV, so beside a steep edge they take in its tail.", "The rest of the states lies in shells that aren't named, such as most elements' outer s, or in no orbital, as between the atoms. Most metals' empty p shells aren't projected on, so their neighbours' counts and shares take in part of that weight.", "The d shell of Sc is wide enough to take in part of the neighbours' states, so its weight in the filled states and at the Fermi level can be too high.", "These states are calculated without spin–orbit coupling, which would split Te 5p."], "caution": "The crystal's structure or ground state is in some doubt; see the notes after the results.", "values": {"filled_shells": {"Sc 3d": {"electrons_per_atom": 1.9, "centre_eV": -1.43, "lower_mark_eV": -5.0, "upper_mark_eV": -0.2}, "Si 3p": {"electrons_per_atom": 3.5, "centre_eV": -2.45, "lower_mark_eV": -3.9, "upper_mark_eV": -1.3}, "Te 5s": {"electrons_per_atom": 1.7, "centre_eV": -12.56, "lower_mark_eV": -13.1, "upper_mark_eV": -11.2}, "Te 5p": {"electrons_per_atom": 4.6, "centre_eV": -4.27, "lower_mark_eV": -5.6, "upper_mark_eV": -2.6}}, "states_at_the_fermi_level_per_eV_per_atom": 0.58, "mean_states_per_eV_per_atom_in_ranges_from_the_fermi_level": {"−1.5 to 0 eV": 0.71, "−0.3 to 0 eV": 0.79, "0 to 0.3 eV": 0.7, "0 to 1.5 eV": 0.87}, "shares_at_the_fermi_level_percent": {"Sc 3d": 88, "Te 5p": 1, "Si 3p": 1, "the rest": 9}, "states_at_the_fermi_level_per_eV_per_atom_of_its_element": {"Sc 3d": 0.77, "Si 3p": 0.067, "Te 5s": 0.004, "Te 5p": 0.038}}, "structure": {"cell": {"a": 19.479, "b": 3.982, "c": 10.604}, "sites": [["Sc", "4c", 0.0043, 0.25, 0.1087], ["Sc", "4c", 0.1065, 0.25, 0.8282], ["Sc", "4c", 0.1535, 0.25, 0.5399], ["Sc", "4c", 0.2749, 0.25, 0.2491], ["Sc", "4c", 0.3621, 0.25, 0.5696], ["Sc", "4c", 0.4774, 0.25, 0.881], ["Si", "4c", 0.4232, 0.25, 0.1471], ["Te", "4c", 0.1238, 0.25, 0.2751], ["Te", "4c", 0.2377, 0.25, 0.966]], "relaxed_in": "r²SCAN", "starting_structure": "a guess, made by putting other elements into another crystal's structure, and relaxing or resizing it with learned potentials"}, "ground_state": {"method": "r²SCAN", "program": "our DFT code", "energy_above_hull_meV_per_atom": 0, "magnetic_order": "antiferromagnetic", "kind_of_order_is_decided_in_this_method": false}, "notes_on_the_results": {"notes": ["Within 1.5 eV of the Fermi level the density of states, per eV and atom and averaged over about 0.1 eV, is highest (1.15) at −0.55 eV. It stays above half of that from −1.08 to +0.03 eV. Within 1.5 eV of the Fermi level it is lowest (0.25) at −1.45 eV.", "The remaining notes are on the crystal's structure and ground state.", "The magnetic order is undecided, since the lowest states are too close to rank with confidence. Only some starts reach its moments, and DFT often gives such a metal moments that the real one lacks, so this one's may not be real."]}, "run_times": {"this_property": ["Our DFT code, r²SCAN single point with density of states (72 atoms, 60 k-points, 252-point k-mesh for the density of states, spin-polarised): 23 min on 32 vCPUs (AMD EPYC)."]}}